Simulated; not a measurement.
{"material": "F-43m BeTe(111)B on P-6m2 InSe(0001)", "family": "junctions of semiconductors and insulators", "design": {"substrate": "InSe P-6m2", "film": "BeTe", "fit": 1}, "method": "One abrupt interface between two stoichiometric slabs in vacuum, at 0 K, with the film strained to the substrate. Indices are on the axes of each space group's standard setting. Each crystal was relaxed beforehand in r²SCAN+rVV10 in VASP. The learned potential PET-MAD ranked its faces and endings, and with D3 chose the arrangement, and but for magnetic metals and some other magnets set the film's thinning and inner displacements and each slab's far face, which DFT holds as they are. r²SCAN+rVV10 in our DFT code (PAW, 480 eV, dipole correction) relaxed up to 6 Å on each side of the interface, and the same atoms of each slab alone, for up to three pairs of endings. The values are those of the pair with the highest work of separation less the cost of its two cuts, which is the potential's less what the bare slabs gain in DFT. Band edges are those of the unstrained bulk crystals in HSE06, plus any spin–orbit shift from r²SCAN in VASP, lined up by the atoms' potentials in each slab's middle, and followed to the interface along any field there.", "check_against_measurements": {"summary": "The valence offsets were compared with published measurements on 103 pairs, whatever face was measured, and the conduction offsets on 40, many of them derived from measured gaps. They were 0.91 and 0.93 eV off (root mean square). Half of the valence offsets were within 0.38 eV, but 19 missed by over 1 eV, and the worst by 3.9 eV. Sorted afterwards, those with a face that is said to be made neutral by a partly filled plane, or with a warning of a field, did no better than predicting no change, and those with a gap of over 6 eV were about 1.2 eV off. The work and the dipole are unchecked. About a fifth of the library was added after this comparison: most of its magnets, ordered alloys and semimetals, every crystal of over 24 atoms, and those with Pr, Nd or a noble gas.", "properties": {"valence offset": {"bar": "missed, with a mean error in a change of 0.92 eV, against a bar of 0.35 and 1.76 for predicting no change", "least_change_taken_as_resolved": "0.95 eV"}, "conduction offset": {"bar": "missed, with a mean error in a change of 0.70 eV, against a bar of 0.35 and 1.42 for predicting no change", "least_change_taken_as_resolved": "0.95 eV"}}}, "known_limit": "Our DFT code often warns that a k-mesh, which is shifted off Γ, lacks the crystal's symmetry. For 107 bulk crystals with that warning, the HSE06 gaps were within 0.1 eV of VASP's. Its effect on the slabs is untested.", "warnings": ["Nothing tests how far the two crystals would react in time, or whether this interface could be grown. Other faces, endings or oxygen contents can give very different values."], "caution": "Some of these results are doubtful; see the notes after them.", "substrate": {"formula": "InSe", "space_group": "P-6m2", "lattice_lengths_A": [4.026, 4.026, 16.891], "face": "(0001)", "cells_in_the_ending": 1, "outer_planes_before_relaxing": "Se, In at 1.3 Å", "on_the_relaxed_bare_face": "each element's outermost atom lies at a depth of 0.0 Å for Se and 1.3 Å for In", "hse06_gap_eV": 1.1, "r2scan_rvv10_gap_without_spin_orbit_coupling_eV": 0.79, "spin_orbit_coupling_included": true, "bare_ionisation_energy_eV": 5.66, "bare_electron_affinity_eV": 4.56}, "film": {"formula": "BeTe", "space_group": "F-43m", "lattice_lengths_A": [5.645, 5.645, 5.645], "face": "(111)B", "cells_in_the_ending": 4, "outer_planes_before_relaxing": "Be, Te₄ at 2.4 Å", "on_the_relaxed_bare_face": "each element's outermost atom lies at a depth of 0.0 Å for Te and 0.4 Å for Be", "note": "The lattice lengths are the unstrained crystal's, and the bare levels the strained film's.", "hse06_gap_eV": 2.38, "r2scan_rvv10_gap_without_spin_orbit_coupling_eV": 2.3, "spin_orbit_coupling_included": true, "bare_ionisation_energy_eV": 5.68, "bare_electron_affinity_eV": 3.3}, "fit": "4 cells of BeTe(111)B on 4 of InSe(0001), with [01-1] along [11-20], in 56.1 Å² and 120 atoms; the film is strained by +0.9% and +0.9% in the plane and −0.3% along its normal", "values": {"valence_offset_eV": 1.02, "conduction_offset_eV": 2.3, "work_of_separation_J_per_m2": 0.43, "shortest_distance_across_A": 2.28, "interface_dipole_eV": 1.04, "alignment": "staggered (type II), with the lower conduction edge in InSe and the higher valence edge in BeTe"}, "standard_errors": {"valence_offset_eV": 0.2, "conduction_offset_eV": 0.2, "interface_dipole_eV": 0.2}, "definitions": {"valence_offset_eV": "The film's valence edge less the substrate's.", "conduction_offset_eV": "The film's conduction edge less the substrate's.", "work_of_separation_J_per_m2": "The energy to part the interface into two relaxed slabs, with the film still strained.", "shortest_distance_across_A": "The shortest distance between an atom of the substrate and one of the film.", "interface_dipole_eV": "How far joining raises the film's levels against the substrate's, from where a common vacuum level puts them.", "standard_errors": "Rough allowances for tied endings, a field in a slab, charge in r²SCAN's bands or a semimetal's gap on the k-mesh. They aren't statistical, and leave out the method's own error."}, "search": ["the learned potential PET-MAD, with D3's dispersion, relaxed 32 placings of 2 pairs of endings, and has a work of separation of 0.50 J/m² for this one", "InSe ends, before relaxing and in one cell of its face, in Se, In at 1.3 Å", "BeTe(111)B is made neutral by a partly filled outer plane, and ends, before relaxing and in 4 cells of its face, in Be, Te₄ at 2.4 Å"], "other_endings": ["in the same DFT with BeTe ending in Te₃, Be₄ at 0.8 Å, which ranks 0.48 J/m² behind: valence offset −0.45 eV, conduction offset +0.83 eV, dipole −0.11 eV and work of separation 0.21 J/m², with a bare ionisation energy of 6.00 eV for BeTe and Te–Se nearest across (its joined cell's furthest atom, of Be, moved 0.57 Å; less sure, for a field in a slab and states deep in a bare slab's gap)"], "bonding": "shortest distance across 2.28 Å (Be–Se, the film's atom first); contacts within 1.17 times their covalent radii and 0.7 Å of both atoms' shortest: Be–Se 1.8 per nm² at 2.28 Å", "structure": {"cell_A": [[8.052, 0.0, 0.0], [-4.026, 6.973, 0.0], [0.0, 0.0, 67.2]], "symbols": "Se In In Se Se In In Se Se In In Se Se In In Se Se In In Se Se In In Se Se In In Se Se In In Se Se In In Se Se In In Se Se In In Se Se In In Se Se In In Se Se In In Se Se In In Se Se In In Se Be Be Be Te Te Te Te Be Be Be Be Te Te Te Te Be Be Be Be Te Te Te Te Be Be Be Be Te Te Te Te Be Be Be Be Te Te Te Te Be Be Be Be Te Te Te Te Be Be Be Be Te Te Te Te Be", "substrate_atoms": 64, "positions_from_the_learned_potential_A": [[0.0, 0.01, 6.81], [0.0, 2.33, 8.08], [0.0, 2.32, 10.87], [0.0, 0.0, 12.14], [2.01, 1.16, 15.26], [0.0, 0.0, 16.53], [0.0, 0.0, 19.31], [2.01, 1.16, 20.58], [0.0, 0.0, 23.7], [0.0, 2.32, 24.97], [0.0, 2.32, 27.76], [0.0, 0.0, 29.03], [2.01, 1.16, 32.15], [8.05, 0.0, 33.41], [-3.94, 6.95, 36.2], [2.01, 1.19, 37.52], [-2.01, 3.49, 6.81], [-2.01, 5.82, 8.08], [-2.01, 5.81, 10.87], [-2.01, 3.49, 12.14], [0.0, 4.65, 15.26], [-2.01, 3.49, 16.53], [-2.01, 3.49, 19.31], [0.0, 4.65, 20.58], [-2.01, 3.49, 23.7], [-2.01, 5.81, 24.97], [-2.01, 5.81, 27.76], [-2.01, 3.49, 29.03], [0.0, 4.65, 32.15], [6.04, 3.49, 33.41], [-2.02, 3.6, 36.2], [0.0, 4.67, 37.51], [4.03, 0.01, 6.81], [4.03, 2.33, 8.08], [4.03, 2.32, 10.87], [4.03, -0.0, 12.14], [6.04, 1.16, 15.26], [4.03, -0.0, 16.53], [4.03, -0.0, 19.31], [6.04, 1.16, 20.58], [4.03, -0.0, 23.7], [4.03, 2.32, 24.97], [4.03, 2.32, 27.76], [4.03, -0.0, 29.03], [6.04, 1.16, 32.15], [4.03, 0.0, 33.41], [-0.08, 6.95, 36.2], [6.04, 1.19, 37.39], [2.02, 3.49, 6.81], [2.02, 5.82, 8.08], [2.01, 5.81, 10.87], [2.01, 3.49, 12.14], [4.03, 4.65, 15.26], [2.01, 3.49, 16.53], [2.01, 3.49, 19.31], [4.03, 4.65, 20.58], [2.01, 3.49, 23.7], [2.01, 5.81, 24.97], [2.01, 5.81, 27.76], [2.01, 3.49, 29.03], [4.03, 4.65, 32.15], [2.01, 3.49, 33.43], [2.01, 3.51, 36.22], [4.02, 4.67, 37.51], [2.0, 1.11, 60.39], [4.14, 4.81, 60.39], [-0.13, 4.8, 60.39], [6.03, 3.45, 60.34], [4.12, 0.15, 60.34], [7.93, 0.15, 60.33], [2.01, 3.58, 60.28], [4.01, 0.09, 57.88], [-2.02, 3.58, 57.88], [2.0, 3.58, 57.78], [-0.01, 0.09, 57.88], [-0.02, 2.41, 57.03], [2.0, 5.91, 57.03], [-2.02, 5.9, 57.03], [4.02, 2.41, 57.03], [2.0, 5.9, 54.6], [-0.01, 2.41, 54.6], [4.01, 2.41, 54.6], [-2.03, 5.9, 54.6], [2.0, 1.25, 53.79], [4.01, 4.74, 53.79], [-0.01, 4.74, 53.79], [6.03, 1.25, 53.79], [4.01, 4.74, 51.35], [2.0, 1.25, 51.35], [6.03, 1.25, 51.35], [-0.01, 4.74, 51.35], [4.01, 0.09, 50.54], [-2.03, 3.57, 50.54], [2.0, 3.57, 50.54], [-0.01, 0.09, 50.54], [-2.03, 3.57, 48.1], [4.01, 0.09, 48.1], [-0.01, 0.09, 48.1], [2.0, 3.57, 48.1], [2.0, 5.9, 47.29], [-0.01, 2.41, 47.29], [4.01, 2.41, 47.29], [-2.03, 5.9, 47.29], [-0.01, 2.41, 44.85], [2.0, 5.9, 44.85], [-2.03, 5.9, 44.85], [4.01, 2.41, 44.85], [4.01, 4.73, 44.02], [2.0, 1.25, 44.02], [6.03, 1.25, 44.19], [-0.01, 4.73, 44.02], [2.0, 1.35, 41.53], [3.92, 4.66, 41.53], [0.09, 4.67, 41.53], [6.03, 1.24, 41.85], [6.03, 3.48, 40.76], [4.08, 0.11, 40.77], [7.98, 0.1, 40.77], [2.0, 3.56, 40.61], [6.03, 1.22, 39.63]], "relaxed_positions_A": [[0.0, 0.01, 6.81], [0.0, 2.33, 8.08], [0.0, 2.32, 10.87], [0.0, 0.0, 12.14], [2.01, 1.16, 15.26], [0.0, 0.0, 16.53], [0.0, 0.0, 19.31], [2.01, 1.16, 20.58], [0.0, 0.0, 23.7], [0.0, 2.32, 24.97], [0.0, 2.32, 27.76], [0.0, 0.0, 29.03], [2.01, 1.16, 32.15], [8.05, 0.0, 33.41], [-3.95, 6.95, 36.2], [2.01, 1.19, 37.5], [-2.01, 3.49, 6.81], [-2.01, 5.82, 8.08], [-2.01, 5.81, 10.87], [-2.01, 3.49, 12.14], [0.0, 4.65, 15.26], [-2.01, 3.49, 16.53], [-2.01, 3.49, 19.31], [0.0, 4.65, 20.58], [-2.01, 3.49, 23.7], [-2.01, 5.81, 24.97], [-2.01, 5.81, 27.76], [-2.01, 3.49, 29.03], [0.0, 4.65, 32.15], [6.04, 3.49, 33.41], [-2.02, 3.6, 36.2], [0.0, 4.67, 37.5], [4.03, 0.01, 6.81], [4.03, 2.33, 8.08], [4.03, 2.32, 10.87], [4.03, 0.0, 12.14], [6.04, 1.16, 15.26], [4.03, 0.0, 16.53], [4.03, 0.0, 19.31], [6.04, 1.16, 20.58], [4.03, 0.0, 23.7], [4.03, 2.32, 24.97], [4.03, 2.32, 27.76], [4.03, 0.0, 29.03], [6.04, 1.16, 32.15], [4.03, 0.0, 33.41], [-0.08, 6.95, 36.2], [6.04, 1.19, 37.37], [2.02, 3.49, 6.81], [2.02, 5.82, 8.08], [2.01, 5.81, 10.87], [2.01, 3.49, 12.14], [4.03, 4.65, 15.26], [2.01, 3.49, 16.53], [2.01, 3.49, 19.31], [4.03, 4.65, 20.58], [2.01, 3.49, 23.7], [2.01, 5.81, 24.97], [2.01, 5.81, 27.76], [2.01, 3.49, 29.03], [4.03, 4.65, 32.15], [2.01, 3.49, 33.43], [2.01, 3.51, 36.22], [4.02, 4.67, 37.5], [2.0, 1.1, 60.39], [4.13, 4.79, 60.39], [-0.13, 4.79, 60.39], [6.03, 3.44, 60.34], [4.12, 0.13, 60.34], [7.93, 0.14, 60.33], [2.0, 3.56, 60.28], [4.01, 0.07, 57.88], [-2.03, 3.56, 57.88], [2.0, 3.56, 57.78], [-0.01, 0.07, 57.87], [-0.02, 2.4, 57.03], [2.0, 5.89, 57.03], [-2.02, 5.89, 57.03], [4.02, 2.4, 57.03], [2.0, 5.88, 54.6], [-0.01, 2.4, 54.6], [4.01, 2.4, 54.6], [-2.03, 5.88, 54.6], [2.0, 1.23, 53.79], [4.01, 4.72, 53.79], [-0.01, 4.72, 53.79], [6.02, 1.23, 53.79], [4.01, 4.72, 51.35], [2.0, 1.23, 51.35], [6.02, 1.23, 51.35], [-0.01, 4.72, 51.35], [4.01, 0.07, 50.54], [-2.03, 3.56, 50.54], [2.0, 3.56, 50.54], [-0.01, 0.07, 50.54], [-2.03, 3.56, 48.1], [4.01, 0.07, 48.1], [-0.01, 0.07, 48.1], [2.0, 3.56, 48.1], [2.0, 5.88, 47.29], [-0.01, 2.4, 47.29], [4.01, 2.4, 47.29], [-2.03, 5.88, 47.29], [-0.01, 2.4, 44.85], [2.0, 5.88, 44.85], [-2.03, 5.88, 44.85], [4.01, 2.4, 44.85], [4.01, 4.72, 44.01], [2.0, 1.23, 44.01], [6.03, 1.23, 44.17], [-0.01, 4.72, 44.01], [2.01, 1.34, 41.54], [3.93, 4.66, 41.54], [0.09, 4.65, 41.54], [6.03, 1.23, 41.85], [6.04, 3.48, 40.73], [4.08, 0.09, 40.74], [8.0, 0.09, 40.74], [2.01, 3.55, 40.61], [6.04, 1.22, 39.65]], "largest_force_eV_per_A": 0.035}, "notes_on_the_results": {"warnings": ["BeTe's bare levels, and so the dipole, are those of its partly filled plane, and may be far from a real surface's. So may the line-up, where the crystals hardly bond.", "In r²SCAN's narrower gaps the two crystals' bands overlap, so charge that passes between them may make the offsets too small.", "The joined cell has rearranged, moving an atom of Be in BeTe by 2.6 Å, and another search could end elsewhere.", "Alone, the slab of BeTe has rearranged, moving an atom of Be by 3.9 Å. Its bare levels are that slab's, and the work is measured against it."]}, "run_times": ["structure search with the learned potential PET-MAD and D3 (120 atoms): 274 s on 16 vCPUs (AMD EPYC).", "r²SCAN+rVV10 potentials and edges of a bulk crystal in our DFT code, 2 runs (2 to 8 atoms): 4 to 7 s each on 16 vCPUs (AMD EPYC).", "HSE06 band edges of a bulk crystal in our DFT code, 2 runs (2 to 8 atoms): 6 to 10 s each on 16 vCPUs (AMD EPYC, Intel Xeon).", "r²SCAN+rVV10 relaxation of a slab in our DFT code, 5 runs (56 to 120 atoms): 28 to 227 s each on 16 vCPUs (AMD EPYC).", "r²SCAN+rVV10 single point of a slab in our DFT code, 5 runs (56 to 120 atoms): 34 to 383 s each on 16 vCPUs (AMD EPYC)."]}